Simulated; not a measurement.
{"material": "R-3m Sb(0001) on I4₁/a CaZnF₄(001)", "family": "metals on semiconductors and insulators", "design": {"substrate": "CaZnF4", "film": "Sb", "fit": 1}, "method": "One abrupt interface between two stoichiometric slabs in vacuum, at 0 K, with the film strained to the substrate. Indices are on the axes of each space group's standard setting. Each crystal was relaxed beforehand in r²SCAN+rVV10 in VASP. The learned potential PET-MAD ranked its faces and endings, and with D3 chose the arrangement, and but for magnetic metals and some other magnets set the film's thinning and inner displacements and each slab's far face, which DFT holds as they are. r²SCAN+rVV10 in our DFT code (PAW, 480 eV, dipole correction) relaxed up to 6 Å on each side of the interface, and the same atoms of each slab alone, for up to three pairs of endings. The values are those of the pair with the highest work of separation less the cost of its two cuts, which is the potential's less what the bare slabs gain in DFT. Band edges are those of the unstrained bulk crystals in HSE06, plus any spin–orbit shift from r²SCAN in VASP, lined up by the atoms' potentials in each slab's middle, and followed to the interface along any field there.", "check_against_measurements": {"summary": "The barriers were compared with published measurements on 249 pairs, whatever face was measured and with a pair's two barriers related by its measured gap, and were 0.45 eV off for electrons and 0.53 for holes (root mean square), with the largest misses on wide gaps. Their differences between two substrates under one metal beat predicting none, though for electrons only narrowly without the gaps of over 5 eV, but those between two metals on one substrate didn't: they were 0.44 eV off against 0.38, though 70% of those measured at 0.2 eV or more had the right sign. The works were compared with those of 62 pairs, mostly from liquid drops on ceramics or glass and then raised by 28% (the median by which the solid metals' calculated surface energies exceed their liquids' measured surface tensions), and were 0.76 J/m² too high on average, most of all on nitrides, SiC and diamond, and their differences were worse than predicting none (1.04 against 0.54 J/m²). The dipole is unchecked. Where two metals' barriers were calculated to differ by 0.65 eV or more, the measured difference was typically a third of that, so a ranking of metals is the calculation's, and may not hold in real contacts. The 25 electron barriers that were calculated at 0.6 eV or less, with 1.5 eV or more for holes, were 0.5 eV too low on average. About a fifth of the library was added after this comparison: most of its magnets, ordered alloys and semimetals, every crystal of over 24 atoms, and those with Pr, Nd or a noble gas. Eleven electron barriers with those metals, seven of them Cr's, were then 0.77 eV off, or 0.43 without Cr on BN, which was 2.2 eV too low. Three more were stopped unfinished.", "properties": {"electron barrier": {"bar": "missed, with an error in a change of substrate of 0.63 eV, against a bar of 0.40 and 1.31 for predicting no change", "least_change_taken_as_resolved": "0.65 eV"}, "hole barrier": {"bar": "missed, with an error in a change of substrate of 0.80 eV, against a bar of 0.40 and 1.71 for predicting no change", "least_change_taken_as_resolved": "0.8 eV"}}, "failed": {"a barrier's change between two metals on one substrate": "an error of 0.44 eV, against a bar of 0.40 and 0.38 for predicting no change", "work of separation": "an error in a change of 1.04 J/m², against a bar of 0.45 and 0.54 for predicting no change"}}, "known_limit": "Against measurements of liquid metals on crystals with a gap, this method's works of separation did worse than predicting no change. They are those of ideal, clean faces, and can be many times the measured ones, above all on diamond, SiC and nitrides. Our DFT code often warns that a k-mesh, which is shifted off Γ, lacks the crystal's symmetry. For 107 bulk crystals with that warning, the HSE06 gaps were within 0.1 eV of VASP's. Its effect on the slabs is untested.", "warnings": ["Nothing tests how far the two crystals would react in time, or whether this interface could be grown. Other faces, endings or oxygen contents can give very different values."], "caution": "Some of these results are doubtful; see the notes after them.", "substrate": {"formula": "CaZnF4", "space_group": "I4_1/a", "lattice_lengths_A": [5.239, 5.239, 10.921], "face": "(001)", "cells_in_the_ending": 1, "outer_planes_before_relaxing": "F₂, CaZn at 1.0 Å, F₂ at 2.0 Å, F₂ at 2.7 Å", "on_the_relaxed_bare_face": "each element's outermost atom lies at a depth of 0.0 Å for F, 0.8 Å for Zn and 1.0 Å for Ca", "hse06_gap_eV": 7.82, "r2scan_rvv10_gap_without_spin_orbit_coupling_eV": 6.02, "spin_orbit_coupling_included": true, "bare_ionisation_energy_eV": 10.4, "bare_electron_affinity_eV": 2.58}, "film": {"formula": "Sb", "space_group": "R-3m", "lattice_lengths_A": [4.33, 4.33, 11.337], "face": "(0001)", "cells_in_the_ending": 1, "outer_planes_before_relaxing": "Sb, Sb at 1.5 Å", "note": "The lattice lengths are the unstrained crystal's, and the bare levels the strained film's.", "bare_work_function_eV": 4.38}, "fit": "5 cells of Sb(0001) on 3 of CaZnF₄(001), with [10-10] along [110], in 82.4 Å² and 166 atoms; the film is strained by +2.7% and −1.2% in the plane and −1.1% along its normal", "values": {"electron_barrier_eV": 1.83, "hole_barrier_eV": 5.99, "work_of_separation_J_per_m2": 0.29, "shortest_distance_across_A": 3.09, "interface_dipole_eV": -0.02}, "standard_errors": {}, "definitions": {"electron_barrier_eV": "The substrate's conduction edge less the Fermi level.", "hole_barrier_eV": "The Fermi level less the substrate's valence edge.", "work_of_separation_J_per_m2": "The energy to part the interface into two relaxed slabs, with the film still strained.", "shortest_distance_across_A": "The shortest distance between an atom of the substrate and one of the film.", "interface_dipole_eV": "How far joining raises the film's levels against the substrate's, from where a common vacuum level puts them."}, "search": ["the learned potential PET-MAD, with D3's dispersion, relaxed 32 placings, and has a work of separation of 0.39 J/m² for this one", "CaZnF₄ ends, before relaxing and in one cell of its face, in F₂, CaZn at 1.0 Å, F₂ at 2.0 Å, F₂ at 2.7 Å", "Sb ends, before relaxing and in one cell of its face, in Sb, Sb at 1.5 Å"], "other_endings": [], "bonding": "shortest distance across 3.09 Å (Sb–F, the film's atom first); contacts within 1.17 times their covalent radii and 0.7 Å of both atoms' shortest: none", "structure": {"cell_A": [[5.239, 5.239, 0.0], [-10.479, 5.239, 0.0], [0.0, 0.0, 48.0]], "symbols": "F F Ca Zn F F F F Ca Zn F F F F Ca Zn F F F F Ca Zn F F F F Ca Zn F F F F Ca Zn F F F F Ca Zn F F F F Ca Zn F F F F Ca Zn F F F F Ca Zn F F F F Ca Zn F F F F Ca Zn F F F F Ca Zn F F F F Ca Zn F F F F Ca Zn F F F F Ca Zn F F F F Ca Zn F F F F Ca Zn F F F F Ca Zn F F F F Ca Zn F F F F Ca Zn F F Sb Sb Sb Sb Sb Sb Sb Sb Sb Sb Sb Sb Sb Sb Sb Sb Sb Sb Sb Sb Sb Sb Sb Sb Sb Sb Sb Sb Sb Sb Sb Sb Sb Sb Sb Sb Sb Sb Sb Sb", "substrate_atoms": 126, "positions_from_the_learned_potential_A": [[-6.35, 3.94, 7.25], [-4.13, 6.54, 7.25], [-2.62, 7.86, 8.25], [-5.24, 5.24, 8.05], [-1.36, 6.18, 9.09], [-3.89, 9.54, 9.1], [-3.85, 6.95, 10.01], [-6.63, 3.54, 10.0], [-2.62, 5.24, 10.91], [-5.24, 7.86, 10.96], [-4.29, 9.24, 11.91], [-0.95, 6.48, 11.92], [-3.57, 6.51, 12.68], [-6.9, 3.97, 12.68], [-5.24, 5.24, 13.68], [-2.62, 7.86, 13.68], [-3.97, 8.81, 14.68], [-1.27, 6.9, 14.68], [-6.51, 4.28, 15.41], [-3.97, 6.19, 15.41], [-5.24, 7.86, 16.41], [-2.62, 5.24, 16.41], [-1.66, 6.59, 17.41], [-3.57, 9.13, 17.41], [-6.19, 3.89, 18.14], [-4.28, 6.59, 18.14], [-2.62, 7.86, 19.14], [-5.24, 5.24, 19.14], [-1.35, 6.19, 20.14], [-3.89, 9.52, 20.14], [-3.85, 6.9, 20.93], [-6.62, 3.58, 20.92], [-2.62, 5.24, 21.9], [-5.24, 7.87, 21.81], [-4.29, 9.2, 22.84], [-0.93, 6.51, 22.83], [-3.52, 6.45, 23.8], [-6.93, 4.01, 23.75], [-5.25, 5.24, 24.56], [-2.59, 7.86, 24.73], [-3.94, 8.9, 25.61], [-1.2, 6.84, 25.59], [-6.35, 9.18, 7.25], [1.11, 1.3, 7.25], [2.62, 2.62, 8.25], [-0.0, 0.0, 8.05], [-6.59, 6.18, 9.09], [1.35, 4.3, 9.1], [1.39, 1.71, 10.01], [-6.63, 8.78, 10.0], [-7.86, 5.24, 10.91], [-0.0, 2.62, 10.96], [0.95, 4.0, 11.91], [-6.19, 6.48, 11.92], [-8.81, 6.51, 12.68], [3.57, 3.97, 12.68], [0.0, 0.0, 13.68], [2.62, 2.62, 13.68], [1.27, 3.57, 14.68], [-6.51, 6.9, 14.68], [3.97, 4.28, 15.41], [-9.21, 6.19, 15.41], [0.0, 2.62, 16.41], [-7.86, 5.24, 16.41], [-6.9, 6.59, 17.41], [1.66, 3.89, 17.41], [-6.19, 9.13, 18.14], [0.95, 1.35, 18.14], [2.62, 2.62, 19.14], [0.0, 0.0, 19.14], [-6.59, 6.19, 20.14], [1.35, 4.28, 20.14], [1.39, 1.66, 20.92], [-6.62, 8.82, 20.91], [-7.85, 5.24, 21.89], [0.0, 2.62, 21.81], [0.93, 3.97, 22.84], [-6.15, 6.5, 22.85], [-8.8, 6.48, 23.77], [3.58, 3.97, 23.7], [-5.24, 10.45, 24.53], [2.62, 2.64, 24.7], [1.38, 3.81, 25.57], [-6.58, 6.76, 25.61], [-1.11, 3.94, 7.25], [1.11, 6.54, 7.25], [-2.62, 2.62, 8.25], [-0.0, 5.24, 8.05], [-1.36, 0.94, 9.09], [-3.89, 4.3, 9.1], [1.39, 6.95, 10.01], [-1.39, 3.54, 10.0], [2.62, 5.24, 10.91], [-5.24, 2.62, 10.96], [-4.29, 4.0, 11.91], [-0.95, 1.24, 11.92], [1.66, 6.51, 12.68], [-1.66, 3.97, 12.68], [0.0, 5.24, 13.68], [-2.62, 2.62, 13.68], [-3.97, 3.57, 14.68], [-1.27, 1.66, 14.68], [-1.27, 4.28, 15.41], [1.27, 6.19, 15.41], [-5.24, 2.62, 16.41], [2.62, 5.24, 16.41], [-1.66, 1.35, 17.41], [-3.57, 3.89, 17.41], [-0.95, 3.89, 18.14], [0.95, 6.59, 18.14], [-2.62, 2.62, 19.14], [0.0, 5.24, 19.14], [-1.35, 0.95, 20.14], [-3.89, 4.28, 20.14], [1.38, 6.9, 20.91], [-1.39, 3.57, 20.94], [2.63, 5.24, 21.88], [-5.23, 2.63, 21.8], [-4.31, 3.97, 22.86], [-0.91, 1.25, 22.84], [1.7, 6.5, 23.7], [-1.68, 4.0, 23.79], [0.02, 5.27, 24.51], [-2.64, 2.62, 24.72], [-3.95, 3.7, 25.62], [-1.34, 1.5, 25.58], [-5.18, 6.38, 40.75], [-5.89, 8.81, 39.27], [-3.49, 8.08, 36.95], [-9.44, 5.26, 35.48], [-5.94, 8.76, 33.24], [-3.51, 8.05, 31.76], [-5.31, 6.26, 29.45], [-6.05, 8.71, 27.99], [2.16, 4.29, 40.75], [1.44, 6.72, 39.27], [-1.39, 0.74, 36.95], [-2.11, 3.17, 35.48], [1.4, 6.67, 33.24], [-1.42, 0.71, 31.77], [2.03, 4.16, 29.49], [1.3, 6.55, 27.97], [-9.37, 5.34, 40.75], [0.4, 2.53, 39.27], [-7.68, 7.03, 36.95], [2.08, 4.21, 35.48], [0.35, 2.48, 33.24], [-7.7, 7.0, 31.77], [-9.49, 5.2, 29.48], [0.31, 2.38, 27.99], [-0.99, 7.43, 40.75], [-6.94, 4.62, 39.27], [-4.53, 3.88, 36.95], [-5.25, 6.31, 35.48], [-6.99, 4.57, 33.24], [-4.56, 3.86, 31.76], [-1.11, 7.3, 29.46], [-7.06, 4.47, 27.98], [-2.03, 3.24, 40.75], [-2.75, 5.67, 39.27], [-0.34, 4.93, 36.95], [-1.06, 7.36, 35.48], [-2.8, 5.62, 33.24], [-0.37, 4.9, 31.76], [-2.17, 3.1, 29.41], [-2.89, 5.56, 27.96]], "relaxed_positions_A": [[-6.35, 3.94, 7.25], [-4.13, 6.54, 7.25], [-2.62, 7.86, 8.25], [-5.24, 5.24, 8.05], [-1.36, 6.18, 9.09], [-3.89, 9.54, 9.1], [-3.85, 6.95, 10.01], [-6.63, 3.54, 10.0], [-2.62, 5.24, 10.91], [-5.24, 7.86, 10.96], [-4.29, 9.24, 11.91], [-0.95, 6.48, 11.92], [-3.57, 6.51, 12.68], [-6.9, 3.97, 12.68], [-5.24, 5.24, 13.68], [-2.62, 7.86, 13.68], [-3.97, 8.81, 14.68], [-1.27, 6.9, 14.68], [-6.51, 4.28, 15.41], [-3.97, 6.19, 15.41], [-5.24, 7.86, 16.41], [-2.62, 5.24, 16.41], [-1.66, 6.59, 17.41], [-3.57, 9.13, 17.41], [-6.19, 3.89, 18.14], [-4.28, 6.59, 18.14], [-2.62, 7.86, 19.14], [-5.24, 5.24, 19.14], [-1.35, 6.19, 20.14], [-3.89, 9.52, 20.14], [-3.86, 6.9, 20.91], [-6.61, 3.58, 20.89], [-2.62, 5.24, 21.91], [-5.25, 7.87, 21.84], [-4.3, 9.23, 22.81], [-0.93, 6.49, 22.8], [-3.54, 6.47, 23.76], [-6.92, 3.99, 23.69], [-5.25, 5.22, 24.56], [-2.6, 7.86, 24.73], [-3.96, 8.9, 25.54], [-1.19, 6.87, 25.52], [-6.35, 9.18, 7.25], [1.11, 1.3, 7.25], [2.62, 2.62, 8.25], [-0.0, 0.0, 8.05], [-6.59, 6.18, 9.09], [1.35, 4.3, 9.1], [1.39, 1.71, 10.01], [-6.63, 8.78, 10.0], [-7.86, 5.24, 10.91], [-0.0, 2.62, 10.96], [0.95, 4.0, 11.91], [-6.19, 6.48, 11.92], [-8.81, 6.51, 12.68], [3.57, 3.97, 12.68], [0.0, 0.0, 13.68], [2.62, 2.62, 13.68], [1.27, 3.57, 14.68], [-6.51, 6.9, 14.68], [3.97, 4.28, 15.41], [-9.21, 6.19, 15.41], [0.0, 2.62, 16.41], [-7.86, 5.24, 16.41], [-6.9, 6.59, 17.41], [1.66, 3.89, 17.41], [-6.19, 9.13, 18.14], [0.95, 1.35, 18.14], [2.62, 2.62, 19.14], [0.0, 0.0, 19.14], [-6.59, 6.19, 20.14], [1.35, 4.28, 20.14], [1.38, 1.66, 20.9], [-6.61, 8.82, 20.88], [-7.85, 5.24, 21.9], [0.0, 2.61, 21.84], [0.91, 4.0, 22.81], [-6.15, 6.48, 22.82], [-8.82, 6.51, 23.73], [3.6, 3.94, 23.64], [-5.25, 10.45, 24.54], [2.64, 2.63, 24.71], [1.43, 3.86, 25.51], [-6.59, 6.73, 25.54], [-1.11, 3.94, 7.25], [1.11, 6.54, 7.25], [-2.62, 2.62, 8.25], [-0.0, 5.24, 8.05], [-1.36, 0.94, 9.09], [-3.89, 4.3, 9.1], [1.39, 6.95, 10.01], [-1.39, 3.54, 10.0], [2.62, 5.24, 10.91], [-5.24, 2.62, 10.96], [-4.29, 4.0, 11.91], [-0.95, 1.24, 11.92], [1.66, 6.51, 12.68], [-1.66, 3.97, 12.68], [0.0, 5.24, 13.68], [-2.62, 2.62, 13.68], [-3.97, 3.57, 14.68], [-1.27, 1.66, 14.68], [-1.27, 4.28, 15.41], [1.27, 6.19, 15.41], [-5.24, 2.62, 16.41], [2.62, 5.24, 16.41], [-1.66, 1.35, 17.41], [-3.57, 3.89, 17.41], [-0.95, 3.89, 18.14], [0.95, 6.59, 18.14], [-2.62, 2.62, 19.14], [0.0, 5.24, 19.14], [-1.35, 0.95, 20.14], [-3.89, 4.28, 20.14], [1.37, 6.9, 20.87], [-1.39, 3.57, 20.92], [2.62, 5.24, 21.88], [-5.23, 2.62, 21.83], [-4.32, 3.99, 22.82], [-0.91, 1.23, 22.81], [1.66, 6.53, 23.63], [-1.68, 3.99, 23.78], [0.02, 5.28, 24.53], [-2.66, 2.6, 24.74], [-3.99, 3.67, 25.56], [-1.4, 1.43, 25.53], [-5.17, 6.39, 40.74], [-5.88, 8.82, 39.25], [-3.48, 8.08, 36.94], [-9.43, 5.27, 35.46], [-5.93, 8.77, 33.23], [-3.51, 8.05, 31.74], [-5.31, 6.27, 29.43], [-6.05, 8.72, 27.96], [2.17, 4.3, 40.74], [1.45, 6.73, 39.25], [-1.38, 0.75, 36.94], [-2.1, 3.17, 35.46], [1.41, 6.68, 33.23], [-1.42, 0.71, 31.74], [2.04, 4.17, 29.5], [1.31, 6.55, 27.95], [-9.36, 5.34, 40.74], [0.41, 2.53, 39.25], [-7.67, 7.04, 36.94], [2.09, 4.22, 35.46], [0.36, 2.49, 33.23], [-7.7, 7.0, 31.74], [-9.48, 5.19, 29.47], [0.32, 2.38, 27.98], [-0.98, 7.44, 40.74], [-6.93, 4.63, 39.25], [-4.52, 3.89, 36.94], [-5.24, 6.32, 35.46], [-6.98, 4.58, 33.23], [-4.56, 3.86, 31.73], [-1.1, 7.3, 29.45], [-7.05, 4.47, 27.94], [-2.02, 3.25, 40.74], [-2.74, 5.68, 39.25], [-0.33, 4.94, 36.94], [-1.05, 7.37, 35.46], [-2.79, 5.63, 33.23], [-0.37, 4.9, 31.74], [-2.17, 3.1, 29.42], [-2.87, 5.56, 27.94]], "largest_force_eV_per_A": 0.073}, "notes_on_the_results": {"warnings": ["Sb has few states at its Fermi level, which its faces, strain or doping can therefore move, and it's calculated without spin–orbit coupling."]}, "run_times": ["structure search with the learned potential PET-MAD and D3 (166 atoms): 313 s on 16 vCPUs (AMD EPYC).", "r²SCAN+rVV10 potentials and edges of a bulk crystal in our DFT code (12 atoms): 9 s on 16 vCPUs (AMD EPYC).", "HSE06 band edges of a bulk crystal in our DFT code (12 atoms): 11 s on 16 vCPUs (AMD EPYC).", "r²SCAN+rVV10 relaxation of a slab in our DFT code, 3 runs (40 to 166 atoms): 27 to 707 s each on 16 vCPUs (AMD EPYC, Intel Xeon).", "r²SCAN+rVV10 single point of a slab in our DFT code, 2 runs (126 to 166 atoms): 171 to 850 s each on 60 vCPUs (Intel Xeon).", "r²SCAN+rVV10 single point of a slab in our DFT code (40 atoms): 98 s on 16 vCPUs (Intel Xeon)."]}